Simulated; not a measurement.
{"series": "Pairs of Ca on a site of Ga with a defect between the sites in wurtzite GaN, at the charge 0", "what_changes": "the partner", "about": "These values are gathered from the members' own records, and the series may have further members that aren't given here. A pair of members is compared in the methods that have both. The methods disagree on it if two put it in opposite orders, each by more than any stated margin, and it's otherwise too close to tell if one is within that margin. Signs are counted likewise. A percentage is null where the mean size is within the margin. Agreement between methods doesn't show that they're right.", "quantities": [{"quantity": "the relaxation volume, in Å³", "methods_and_checks": ["Plane-wave PAW DFT, from supercells' stresses, with each method on its own lattice. Against measurements, and as a share of their mean size, HSE06 missed the volumes of 12 dopants in Si, Ge, GaAs and diamond by 20% on average, the pressure shifts of 16 levels in Si, Ge, GaAs and InP by 19%, and the traceless dipoles of 6 defects in Si and diamond by 26%, with every clear sign right. Most of those levels' shifts are largely the band's own. No other host was checked, and so no oxide or nitride."], "members": [{"member": "an interstitial Ga", "HSE06": 29.8, "DD-r²SCAN": 29.3, "r²SCAN": 29.9}, {"member": "an interstitial H", "HSE06": 13.0, "DD-r²SCAN": 12.9, "r²SCAN": 13.1, "HSEsol": 12.5}, {"member": "an interstitial Li", "HSE06": 15.7, "DD-r²SCAN": 15.6, "r²SCAN": 15.9}], "agreement": {"margin": 0.7, "all methods": {"on_each_member's_sign": {"agree": 3, "disagree": 0}, "on_each_pair's_order": {"agree": 3, "disagree": 0}}, "DD-r²SCAN against HSE06": {"on_each_member's_sign": {"agree": 3, "disagree": 0}, "on_each_pair's_order": {"agree": 3, "disagree": 0}, "mean_difference": -0.233, "mean_absolute_difference_as_percent_of_the_mean_size": 1.2, "mean_absolute_difference_in_changes_between_members_as_percent_of_their_mean_size": 2.4}, "r²SCAN against HSE06": {"on_each_member's_sign": {"agree": 3, "disagree": 0}, "on_each_pair's_order": {"agree": 3, "disagree": 0}, "mean_difference": 0.133, "mean_absolute_difference_as_percent_of_the_mean_size": 0.7, "mean_absolute_difference_in_changes_between_members_as_percent_of_their_mean_size": 0.6}}}]}